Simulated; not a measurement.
{"fragment": "SiH4", "formula": "SiH4", "covered_by": "O*, about 17.7 a nm²", "face": "Mo₃Si(110)", "about": "Part of a network of reactions for the thermal atomic layer deposition of Mo3Si on itself. The slab was cut from the crystal at rev-vdW-DF2's lattice (a = 4.891 Å), and is 6.7 Å thick, with its lowest 44% of atoms held and Si outermost. In rev-vdW-DF2 it had the lowest surface energy of 15 endings of 5 low-index faces that aren't polar, each in its smallest cell, at chemical potentials midway between those of the film's equilibria with its two neighbouring solids. In rev-vdW-DF2's tests of this slab with Cl, CO and an adatom, a finer k-mesh than the energies' moved an energy of adsorption by up to 0.008 eV (0.5%), a wider cell (where the site was the same) by 0.005 eV (0.3%), and more held layers by 0.05 eV (3.1%), where the percentages are of those energies' mean size.", "method": "Plane-wave PAW DFT. rev-vdW-DF2 made the structures and vibrations, from starts that learned potentials proposed, and r²SCAN+rVV10, optB88-vdW and RPBE are single points on those structures. optB88-vdW is close kin to rev-vdW-DF2, so their agreement shows little. RPBE has no dispersion, so it binds large fragments too weakly, to the slab and to each other. A star marks what is adsorbed. Energies are electronic, with no zero-point energy unless they say so. PET-MAD ran with D3 dispersion.", "no_result": "In DFT no start left it on the surface with the layer and the slab whole, and with no bond to a spectator that would count here as another species. That doesn't show that it can't bind.", "run_times": ["a search for a fragment's layers with the learned potential PET-MAD (104 atoms): 3,660 s on 16 vCPUs (AMD EPYC).", "anneals by molecular dynamics, and relaxations with a learned potential, and not DFT (96 atoms): 106 s on one shared H100.", "relaxations with a learned potential, and not DFT, 2 runs (96 to 101 atoms): 2 to 4 s each on one shared H100.", "rev-vdW-DF2 relaxation of a slab, 7 runs (96 to 101 atoms): 114 to 488 s each on 16 vCPUs (AMD EPYC, Intel Xeon).", "rev-vdW-DF2 single point on a slab, with a search for lower electronic states, 3 runs (96 atoms): 64 to 791 s each on 16 vCPUs (AMD EPYC, Intel Xeon).", "a search for a fragment's poses with the learned potential PET-MAD (77 atoms): 244 s on 16 vCPUs (AMD EPYC).", "a search for a fragment's poses among spectators with the learned potential PET-MAD (101 atoms): 2,723 s on 16 vCPUs (Intel Xeon).", "r²SCAN+rVV10 single point on a slab, with a search for lower electronic states (96 atoms): 173 s on 16 vCPUs (AMD EPYC).", "optB88-vdW single point on a slab, with a search for lower electronic states (96 atoms): 81 s on 16 vCPUs (Intel Xeon).", "RPBE single point on a slab, with a search for lower electronic states (96 atoms): 76 s on 16 vCPUs (Intel Xeon)."]}